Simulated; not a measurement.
{"series": "Adsorption of water and the alcohols, ROH, on hydroxylated tetragonal SrTiO₃(001), SrO-ended, with 3.3 OH that bridge two Sr and 3.3 lattice OH per nm²", "what_changes": "the group R", "about": "These values are gathered from the members' own records, and the series may have further members that aren't given here. A pair of members is compared in the methods that have both. The methods disagree on it if two put it in opposite orders, each by more than any stated margin, and it's otherwise too close to tell if one is within that margin. Signs are counted likewise. A percentage is null where the mean size is within the margin. Agreement between methods doesn't show that they're right.", "quantities": [{"quantity": "adsorption energy, in eV", "methods_and_checks": ["Plane-wave PAW DFT, with one adsorbate in a periodic slab's cell. A learned potential proposed the poses, r²SCAN+rVV10 relaxed the best, and the other functionals took its lowest structure, which they relaxed again on metals and left as it was elsewhere, so another form may be lower in them. Each value is for the lowest structure found in which the adsorbate stays whole, counted from the clean slab and the free adsorbate, and is negative for binding. A member that reacted in every start, or in effect in its lowest structure, is missing. Reactions weren't searched for and no barrier was calculated, so a member with no remark on a lower product may be only metastable too. Members can also differ in their cell, as each one's coverage shows, and unlike surfaces in their slab's thickness and in how fully they're ended."], "members": [{"member": "H2O", "note": "0.8 per nm²; O bonded to the surface's Sr at 2.65 Å, hydrogen-bonded; counted from a metastable form of the clean slab; its class is unchecked against measurements", "r²SCAN+rVV10": -0.94, "rev-vdW-DF2": -0.83, "RPBE-D3": -0.77, "HSE06-D3": -0.86, "ωB97M-V": -0.9}, {"member": "MeOH", "note": "0.8 per nm²; O bonded to the surface's Sr at 2.64 Å, hydrogen-bonded; counted from a metastable form of the clean slab; its class is unchecked against measurements", "r²SCAN+rVV10": -1.09, "rev-vdW-DF2": -0.96, "RPBE-D3": -0.9, "HSE06-D3": -1.04, "ωB97M-V": -1.07}, {"member": "EtOH", "note": "0.8 per nm²; O bonded to the surface's Sr at 2.65 Å, hydrogen-bonded; counted from a metastable form of the clean slab; the search also met a lower product of a reaction, at -1.22 eV in r²SCAN+rVV10; its class is unchecked against measurements", "r²SCAN+rVV10": -1.13, "rev-vdW-DF2": -0.99, "RPBE-D3": -0.98, "HSE06-D3": -1.11, "ωB97M-V": -1.12}], "agreement": {"margin": 0.05, "all methods": {"on_each_member's_sign": {"agree": 3, "disagree": 0}, "on_each_pair's_order": {"agree": 2, "disagree": 0, "too_close_to_tell": 1}}, "rev-vdW-DF2 against r²SCAN+rVV10": {"on_each_member's_sign": {"agree": 3, "disagree": 0}, "on_each_pair's_order": {"agree": 2, "disagree": 0, "too_close_to_tell": 1}, "mean_difference": 0.127, "mean_absolute_difference_as_percent_of_the_mean_size": 12.0, "mean_absolute_difference_in_changes_between_members_as_percent_of_their_mean_size": 15.8}, "RPBE-D3 against r²SCAN+rVV10": {"on_each_member's_sign": {"agree": 3, "disagree": 0}, "on_each_pair's_order": {"agree": 2, "disagree": 0, "too_close_to_tell": 1}, "mean_difference": 0.17, "mean_absolute_difference_as_percent_of_the_mean_size": 16.1, "mean_absolute_difference_in_changes_between_members_as_percent_of_their_mean_size": 21.1}, "HSE06-D3 against r²SCAN+rVV10": {"on_each_member's_sign": {"agree": 3, "disagree": 0}, "on_each_pair's_order": {"agree": 2, "disagree": 0, "too_close_to_tell": 1}, "mean_difference": 0.05, "mean_absolute_difference_as_percent_of_the_mean_size": 4.7, "mean_absolute_difference_in_changes_between_members_as_percent_of_their_mean_size": 31.6}, "ωB97M-V against r²SCAN+rVV10": {"on_each_member's_sign": {"agree": 3, "disagree": 0}, "on_each_pair's_order": {"agree": 2, "disagree": 0, "too_close_to_tell": 1}, "mean_difference": 0.0233, "mean_absolute_difference_as_percent_of_the_mean_size": 2.2, "mean_absolute_difference_in_changes_between_members_as_percent_of_their_mean_size": 15.8}}}]}